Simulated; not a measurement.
{"film": "amorphous In–Ga–Zn oxide (In:Ga:Zn = 3:2:1)", "defect": "a doubly ionised oxygen vacancy", "series": "Oxygen vacancies in whole cells of amorphous In–Ga–Zn oxides, from film to film", "method": "Plane-wave PAW DFT in our DFT code, at the one k-point (¼, ¼, ¼) and at the film's own fixed lattice. r²SCAN found the structures, with the middle of a smooth cutoff at 330 eV in the searches and then at 540 eV. HSE06, DD-PBE0 and HISS are single points at those structures, at 510 eV. DD-PBE0 has 1/ε∞ = 0.267 of exact exchange, by the film's calculated ε∞, and HISS is a double range-separated hybrid. An even number of electrons was relaxed without spin, and then tested for a lower magnetic state in r²SCAN, but not in the hybrids. \"HSE06, relaxed\" has each structure converged again in HSE06. The search alone was at the k-point (½, ½, ½). A site is named by the metals about its O in the perfect film. A vacancy's site is the O's place that is left over when all O are matched to those by the least movement. The vacancy was relaxed at every O, and again with each near O halfway into it. Further starts came from a learned potential, which relaxed nine hard shakes at every O, and annealed the 16 lowest sites for 16 ps at up to 900 K. The neutral vacancy was relaxed at every O and about the lowest ionised forms, with metals drawn together, but had no anneal of its own, which may raise the level. A neutral form counts only if it keeps its electrons, though one that gives them to the conduction band may lie lower. A minimum or a hop wasn't kept if its atoms that move over 0.5 Å (16 or more, for a neutral form) form a chain across the cell, and so join their own images. A glass can relax for good when it's disturbed. So at low or limiting minima the defect was undone and the film relaxed, and any gain of over 0.05 eV was added back there, and at each minimum that is nearer to that film than to the first. That test can miss a gain, so a low site may still owe some of its depth to one. It can also find a gain that a form hadn't taken, which puts that form too high. A vacancy's O was put back in its own place and in other holes, 24 of them for the lowest sites. Hops between those minima were then tried in rounds, the likeliest to carry the flow first, by nudged elastic bands, and each saddle was converged and relaxed down both sides. It gets the lesser of their gains, and lies no lower than either. A converged elastic band also joins its own ends, at its top, and a low one that failed to was run longer, with twice the images. A band can step over a narrow saddle or a gain, or pass through a minimum or a hop that spans the cell, and so may join its ends too low. A minimum's chain across the cell was counted from the first film. But once the search had ended, up to two refused minima of charge +2 were tested further, if they lay over 0.05 eV under the lowest and had no chain as counted from a film that had relaxed for good. Each was kept if it stayed that low after more tests for a gain, and also after allowing for its change against plain vacancies in a cell four times as large. A gain that those tests found was also added back at any kept minimum that is nearer to its film than to every earlier one. The long-range barrier is the top of the lowest way that was found from a site to its own periodic image, over the cell's lowest site, without the zero-point energy. The diffusivity D is that of one defect in equilibrium on the whole periodic network, as the mean of three axes. The search aims at the lowest way in any direction, so D is often that of one channel, which repeats from cell to cell. Rates are from harmonic transition-state theory with quantum modes and no thermal expansion, times Skodje and Truhlar's tunnelling factor for a parabolic barrier. A prefactor is one saddle's rate divided by exp(−barrier/kT), so it includes the zero-point energy, which the barrier leaves out. Every method's rate has r²SCAN's prefactor, in which any other mode within 15 cm⁻¹ of zero counts as 15. The modes are the whole cell's, at the search's settings. A site's share of the time includes its vibrations' free energy, and a rate from the lowest site counts only for that site's share. Only the sites and saddles that matter most were converged at 540 eV, and have their own hybrids and modes. The rest keep the search's energies, moved as those moved on average, though a hybrid can reorder them by a few tenths of an eV. A linear fit of ours, of the hybrids' energies to interatomic distances, then picked any further minima of charge +2 that a hybrid might put under the lowest, and up to three of those were converged too. One was passed over if it lay in another relaxed film, or if its own or a neighbour's undoing showed a gain in r²SCAN, or by that fit one of over half its depth in a hybrid. No value is the fit's. It also picked saddles to converge, where their assumed heights made a hybrid's way across seem too low or too high. A step's free energy is never taken as lower than that of either end. Where unconverged minima more than halved D in that way, the weightiest were converged too. A missed hop would make D too low, and a missed deeper site too high. A real film also has rarer and deeper sites than one cell, and other defects that trap, so fewer defects should move more slowly there. A formation energy has the Fermi level at the same method's conduction edge, with the atoms at rest, counts O from ½O₂ and H from ½H₂, and has Kumagai and Oba's correction for a charge's images, as the mean over the cell's converged structures at that charge. The level is the Fermi level at which the lowest forms that were found at the two charges tie, wherever they lie in the cell. It's counted from that edge, so one in the gap is negative. D is the vacancy's, as the net flow of O that it carries, and not a tracer's. D at the edge is for the Fermi level at the conduction edge, if the ionised vacancy freely becomes the cell's lowest neutral one, which is assumed not to move. That one's hops would raise it, and a lower neutral form would lower it. It leaves out the charge +1, and the change in vibrations between those two. In, Ga and Zn count as bonded to O within 2.65, 2.35 and 2.5 Å, and to H within 2.45, 2.2 and 2.25. A bond to O is broken or made if it passes that by 0.15 Å on both sides.", "film's_making": "The film is modelled by 8 cubic, periodic and stoichiometric cells of 174 atoms, with no surface and no hydrogen of their own. A learned potential cooled each from a melt, at 10 K/ps from 1,900 to 700 K, at no pressure. r²SCAN relaxed the cells to zero pressure, though a cube keeps a shear stress of about 1 GPa, and aged them: it put a vacancy (neutral, and +2) or a proton at each O, or a hydride beside each metal atom, relaxed, undid that and relaxed again, and kept any form that was over 0.04 eV lower with no O–O or metal–metal bond. A wider search can still find lower ones. A sputtered or ALD film isn't made so, and its structure may differ.", "known_errors": "An ionised vacancy's change fills much of so small a cell, so one cell's figures are rough. In six cells of different compositions, r²SCAN's search went on with more starts at every O, about 65% more hops and a longer anneal at 1,000 K. That found a lower way across in three, by 0.10 to 0.32 eV, and moved the barrier by 0.13 eV (root mean square; 9%) and D at 300 °C by 0.9 of a decade. In 12 cells the lowest site and the two weightiest saddles were converged again in a cell eight times as large, in r²SCAN at the lower cutoff and with no new search. The heights of 19 saddles moved by 0.27 eV (root mean square; 19% of the mean barrier), and by up to 0.8, while 5 didn't converge. None of those cells was of lowered density. A minimum that is nearer to several relaxed films than to the first takes the greatest of their gains, which may be too much. At the search's own sites every method takes r²SCAN's gain, which the lowest has in about a third of the cells. Some of a site's depth in a hybrid may be a gain of the film's that r²SCAN lacks. The remaining tests were of single hops in such films. At the full cutoff and with opposite finite differences, 12 hops' r²SCAN prefactors moved by 0.08 of a decade (root mean square; 20%), but the harmonic approximation itself wasn't tested. At the same structures, 31 r²SCAN barriers differed in VASP by 0.05 eV (root mean square; 6%). Against the RPA at the same structures, 36 barriers of defects with H were on average 12% lower in r²SCAN, and 7 to 8% in HSE06 and DD-PBE0, while HISS's scattered by 12%. For 24 of bare vacancies, the root mean square difference was 5% in HSE06 and DD-PBE0, 10% in r²SCAN and 14% in HISS.", "lab_check": "We found no measured barrier or rate that is known to be this defect's, so these values are unchecked. Models of films' anneals and transistors' drift that were built on like calculations have missed their tests against measurements.", "cell": {"name": "cell 5", "atoms": "In36 Ga24 Zn12 O102", "side_Å": 12.98, "film's_density_g/cm³": 6.15, "defects_per_cm³": "5e+20"}, "search": "788 relaxations and 630 tried hops gave 455 minima and 304 saddles that were kept. Of those, 7 sites and 10 tops were converged at 540 eV and kept, which in r²SCAN at 300 °C have 82% of the defect's time and 88% of the resistance. The main ones are given.", "lowest_sites": [{"site": "O 97 (In3Zn)", "film's_change": {"furthest_move": "O by 1.98 Å", "move_over_0.5_Å": "12 O, 2 Ga and 1 In", "bonds_broken": "4 In–O and 5 Ga–O", "bonds_made": "5 In–O, 4 Ga–O and 1 Zn–O"}, "over_the_lowest_eV": {"r²SCAN": 0.0, "HSE06": 0.0, "DD-PBE0": 0.01, "HISS": 0.01, "HSE06, relaxed": 0.0}, "share_of_the_defect's_time_in_r²SCAN": {"100 °C": "38%", "400 °C": "24%"}}, {"site": "O 89 (In2Ga)", "film's_change": {"furthest_move": "O by 1.25 Å", "move_over_0.5_Å": "4 O, 1 In and 2 Ga", "bonds_broken": "2 In–O and 2 Ga–O", "bonds_made": "2 In–O and 3 Ga–O"}, "over_the_lowest_eV": {"r²SCAN": 0.03, "HSE06": 0.03, "DD-PBE0": 0.04, "HISS": 0.07, "HSE06, relaxed": 0.09}, "share_of_the_defect's_time_in_r²SCAN": {"100 °C": "5%", "400 °C": "5%"}}, {"site": "O 89 (In2Ga)", "film's_change": {"furthest_move": "In by 0.91 Å", "move_over_0.5_Å": "1 In, 3 O and 1 Ga", "bonds_broken": "2 In–O", "bonds_made": "1 In–O and 3 Ga–O"}, "over_the_lowest_eV": {"r²SCAN": 0.05, "HSE06": 0.0, "DD-PBE0": 0.0, "HISS": 0.0, "HSE06, relaxed": 0.05}, "share_of_the_defect's_time_in_r²SCAN": {"100 °C": "2%", "400 °C": "2%"}}], "lowest_way_across_in_r²SCAN": {"steps": 19, "sites": "O 113 (In3Ga), O 117 (In2GaZn), O 101 (In3Zn2), O 97 (In3Zn), O 135 (In3Ga), O 97 (In3Zn), O 132 (InGa2), O 114 (In2Ga), O 145 (InGaZn), O 113 (In3Ga)"}, "limiting_steps": [{"step": "the film rearranges about the defect", "top": "a saddle", "sites": ["InGaZn", "In3Ga"], "O_moves_Å": 1.36, "film's_change": {"furthest_move": "O by 1.36 Å", "move_over_0.5_Å": "4 O, 1 In and 1 Zn", "bonds_broken": "2 In–O, 1 Ga–O and 1 Zn–O", "bonds_made": "2 In–O and 1 Ga–O"}, "moving_O's_metals": "Zn at 1.98 Å (4 O), Ga at 2.08 Å (4 O), In at 2.20 Å (6 O), In at 2.43 Å (5 O)", "atoms_within_3.5_Å_of_the_moving_O_xyz": "O 0.00 0.00 0.00; Zn 1.14 1.51 -0.56; Ga -1.25 1.22 1.12; In -1.09 -0.15 -1.91; In 1.14 -2.14 -0.12; O -0.46 0.44 2.61; O -0.41 1.99 -1.90; O -0.68 -2.37 -1.30; Ga -0.62 -1.39 2.40; O -2.64 0.65 -0.86; O 1.58 2.26 1.20; O 2.53 -0.50 -1.99; O -2.21 -1.92 1.58; O 0.61 -2.75 1.82; O 2.25 -0.60 2.51", "imaginary_wavenumber_cm⁻¹": 72, "over_the_lowest_site_eV": {"r²SCAN": 1.23, "HSE06": 1.38, "DD-PBE0": 1.4, "HISS": 1.54, "HSE06, relaxed": 1.43}, "prefactor_from_r²SCAN's_lowest_site_THz": {"100 °C": 11.0, "200 °C": 10.0, "300 °C": 9.8, "400 °C": 9.6}, "share_of_the_network's_resistance_in_r²SCAN": {"100 °C": "68%", "400 °C": "16%"}, "sets_the_barrier_in": ["r²SCAN"]}, {"step": "the film rearranges about the defect", "top": "a saddle", "sites": ["In3Zn"], "O_moves_Å": 1.16, "film's_change": {"furthest_move": "O by 1.16 Å", "move_over_0.5_Å": "2 O", "bonds_broken": "2 In–O and 1 Ga–O", "bonds_made": "2 In–O"}, "moving_O's_metals": "In at 1.97 Å (5 O), In at 2.06 Å (6 O), In at 2.26 Å (6 O)", "atoms_within_3.5_Å_of_the_moving_O_xyz": "O 0.00 0.00 0.00; In -1.83 -0.52 0.50; In 1.54 -1.31 -0.40; In 0.70 1.94 -0.93; O 2.19 0.46 -1.42; O -0.98 1.34 -2.08; O -1.19 0.83 2.31; O 1.73 1.85 1.06; O 0.15 -1.91 -2.04; Ga -0.80 -0.37 -2.74; In 0.83 1.19 2.81; O 0.86 -2.98 0.82; O 3.19 -0.69 0.88; Ga 3.25 1.15 0.18", "imaginary_wavenumber_cm⁻¹": 40, "over_the_lowest_site_eV": {"r²SCAN": 1.06, "HSE06": 0.97, "DD-PBE0": 0.96, "HISS": 0.85}, "prefactor_from_r²SCAN's_lowest_site_THz": {"100 °C": 0.26, "200 °C": 0.33, "300 °C": 0.37, "400 °C": 0.4}, "share_of_the_network's_resistance_in_r²SCAN": {"100 °C": "13%", "400 °C": "32%"}, "notes": ["Here, a run in relaxed HSE06 failed."]}, {"step": "the film rearranges about the defect", "top": "a saddle", "sites": ["In3Ga", "In2Ga"], "O_moves_Å": 0.97, "film's_change": {"furthest_move": "Ga by 1.01 Å", "move_over_0.5_Å": "1 Ga and 3 O", "bonds_broken": "1 Ga–O and 1 Zn–O", "bonds_made": "1 In–O and 1 Ga–O"}, "moving_O's_metals": "In at 2.02 Å (5 O), In at 2.03 Å (5 O)", "atoms_within_3.5_Å_of_the_moving_O_xyz": "O 0.00 0.00 0.00; In -1.60 0.57 1.11; In 0.02 -0.41 -1.99; Ga 1.83 -0.86 1.72; O -0.53 2.40 1.52; O 2.66 -1.12 0.13; O 1.85 0.51 -2.42; Ga 0.65 3.02 0.28; O 0.60 -2.05 2.33; O -2.32 -1.63 1.63; O 0.66 -2.43 -2.09; O 2.34 2.31 0.33; In 3.19 0.84 -0.78; O -1.07 0.36 3.24; O 1.95 0.60 2.82", "imaginary_wavenumber_cm⁻¹": 86, "over_the_lowest_site_eV": {"r²SCAN": 1.26, "HSE06": 1.24, "DD-PBE0": 1.25, "HISS": 1.31, "HSE06, relaxed": 1.28}, "prefactor_from_r²SCAN's_lowest_site_THz": {"100 °C": 3.8, "200 °C": 3.8, "300 °C": 3.8, "400 °C": 3.8}, "share_of_the_network's_resistance_in_r²SCAN": {"100 °C": "5%", "400 °C": "13%"}, "sets_the_barrier_in": ["HISS"]}, {"step": "O moves into the vacancy", "top": "a saddle", "sites": ["In2Ga", "In2GaZn"], "O_moves_Å": 2.3, "film's_change": {"furthest_move": "O by 2.30 Å", "move_over_0.5_Å": "3 O and 1 Ga", "bonds_broken": "2 In–O", "bonds_made": "3 In–O"}, "moving_O's_metals": "Ga at 1.80 Å (4 O), In at 2.11 Å (6 O)", "atoms_within_3.5_Å_of_the_moving_O_xyz": "O 0.00 0.00 0.00; Ga 1.63 0.20 0.73; In -1.55 1.43 0.06; O -2.51 -0.66 0.62; O 1.96 -1.52 1.41; O 2.86 0.21 -0.65; O -1.20 1.38 2.31; In 0.48 -2.86 0.82; In -1.60 -0.59 2.58; O 1.96 1.46 2.04; O 0.49 -1.16 -3.00; O -0.44 3.23 0.46; In -0.20 0.89 -3.22; O -1.67 2.00 -2.11", "imaginary_wavenumber_cm⁻¹": 91, "over_the_lowest_site_eV": {"r²SCAN": 1.23, "HSE06": 1.28, "DD-PBE0": 1.29, "HISS": 1.26, "HSE06, relaxed": 1.31}, "prefactor_from_r²SCAN's_lowest_site_THz": {"100 °C": 4.3, "200 °C": 4.9, "300 °C": 5.2, "400 °C": 5.4}, "share_of_the_network's_resistance_in_r²SCAN": {"100 °C": "1%", "400 °C": "5%"}, "sets_the_barrier_in": ["HSE06", "DD-PBE0", "HSE06, relaxed"]}], "long-range_barrier_eV": {"r²SCAN": 1.23, "HSE06": 1.28, "DD-PBE0": 1.29, "HISS": 1.31, "HSE06, relaxed": 1.31}, "its_range_across_methods": {"eV": 0.08, "percent_of_their_mean": 6}, "that_barrier_plus_the_lowest_site's_formation_energy_eV": {"r²SCAN": 3.31, "HSE06": 3.49, "DD-PBE0": 4.27, "HISS": 4.58, "HSE06, relaxed": 3.52}, "plainly_relaxed_vacancies_over_the_lowest_site_in_r²SCAN_eV": {"least": 0.03, "median": 1.21}, "level_(+2/0)_between_the_lowest_forms,_from_the_conduction_edge_eV": {"r²SCAN": 0.29, "HSE06": 0.08, "DD-PBE0": -0.29, "HISS": -0.27, "HSE06, relaxed": 0.07}, "diffusivity": {"100 °C": {"log10_of_D_in_cm²/s": {"r²SCAN": -18.0, "HSE06": -19.0, "DD-PBE0": -19.1, "HISS": -19.3, "HSE06, relaxed": -19.3}, "range_in_decades": 1.4, "log10_of_D_at_the_edge": {"r²SCAN": -18.0, "HSE06": -19.0, "DD-PBE0": -26.1, "HISS": -26.0, "HSE06, relaxed": -19.4}}, "200 °C": {"log10_of_D_in_cm²/s": {"r²SCAN": -14.6, "HSE06": -15.2, "DD-PBE0": -15.3, "HISS": -15.5, "HSE06, relaxed": -15.5}, "range_in_decades": 0.9, "log10_of_D_at_the_edge": {"r²SCAN": -14.6, "HSE06": -15.2, "DD-PBE0": -20.7, "HISS": -20.6, "HSE06, relaxed": -15.5}}, "300 °C": {"log10_of_D_in_cm²/s": {"r²SCAN": -12.4, "HISS": -13.0}, "range_in_decades": 0.6, "log10_of_D_at_the_edge": {"r²SCAN": -12.4}}, "400 °C": {"log10_of_D_in_cm²/s": {"r²SCAN": -10.9, "HSE06": -11.0, "DD-PBE0": -11.1, "HISS": -11.3, "HSE06, relaxed": -11.1}, "range_in_decades": 0.4, "log10_of_D_at_the_edge": {"r²SCAN": -10.9, "HSE06": -11.0, "DD-PBE0": -14.5, "HISS": -14.6, "HSE06, relaxed": -11.1}}}, "Arrhenius_fit_of_D": {"activation_energy_eV": {"r²SCAN": 1.18, "HSE06": 1.33, "DD-PBE0": 1.33, "HISS": 1.32, "HSE06, relaxed": 1.37}, "log10_of_D0_in_cm²/s": {"r²SCAN": -2.1, "HSE06": -1.1, "DD-PBE0": -1.2, "HISS": -1.4, "HSE06, relaxed": -0.9}}, "notes": ["The defect was undone at 51 minima of charge +2, and the film gained under 0.05 eV at each.", "At 1 of the converged sites and tops the run in relaxed HSE06 failed or moved away, so the HSE06 single point stands in, plus the others' mean change on relaxing."], "run_times": ["rough r²SCAN relaxations of a search, in our DFT code, 226 runs (174 atoms): 35 to 2,095 s each on 4 vCPUs (AMD EPYC, Intel Xeon).", "rough r²SCAN searches for saddles, from guesses or nudged elastic bands, with their descents, in our DFT code, 510 runs (173 atoms): 81 to 4,273 s each on 4 vCPUs (AMD EPYC, Intel Xeon).", "rough r²SCAN nudged elastic bands with twice the images, and their saddles and descents, in our DFT code, 5 runs (173 atoms): 639 to 1,020 s each on 8 vCPUs (AMD EPYC, Intel Xeon).", "r²SCAN relaxation and single point, in our DFT code, 7 runs (173 atoms): 175 to 678 s each on 8 vCPUs (AMD EPYC, Intel Xeon).", "single points in HSE06, DD-PBE0, HISS, with the search for lower states, in our DFT code, 17 runs (173 atoms): 39 to 60 s each on one H100.", "HSE06 relaxation and single point, in our DFT code, 7 runs (173 atoms): 22 to 35 s each on one H100.", "the whole cell's rough r²SCAN force constants, by finite differences, in our DFT code, 17 runs (173 atoms): 145 to 223 s each on one H100.", "r²SCAN saddle search and single point, in our DFT code, 10 runs (173 atoms): 222 to 895 s each on 8 vCPUs (AMD EPYC, Intel Xeon).", "HSE06 saddle search and single point, in our DFT code, 9 runs (173 atoms): 31 to 46 s each on one H100.", "the molecule O₂ in each method, in our DFT code (2 atoms): 291 s on 8 vCPUs (AMD EPYC)."]}